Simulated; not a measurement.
{"property": "how strain changes a point defect's energies", "host": "diamond", "formula": "C", "defect": "Fe on a site of C", "symbol": "Fe_C", "method": "Plane-wave PAW DFT, in a supercell of 256 sites with one k-point away from Γ, Gaussian smearing of 0.01 eV and no symmetry, at 0 K and without vibrations, dispersion or spin–orbit coupling. Each charge starts from its own lowest site, structure and spin, which a search of many sites, rebonded shapes and random moves had found in r²SCAN and HSE06, without strain. HSE06 relaxed the atoms to 0.005 eV/Å without strain, and to 0.01 at each strain of the series. DD-r²SCAN and r²SCAN each moved the atoms again, without strain. Each method has its own lattice and elastic constants, and its cutoff's middle is 390 eV in HSE06, 570 eV in DD-r²SCAN and 570 eV in r²SCAN. DD-r²SCAN is a dielectric-dependent global hybrid on r²SCAN, whose 17.3% of exact exchange is the inverse of r²SCAN's optical permittivity. G₀W₀ gives only the slope of the host's gap, on r²SCAN's orbitals and lattice and among 6×6×6 k-points. Each relaxed cell was searched for lower electronic states, with an open shell's net spin held. A strained one starts from the unstrained structure and magnetic order, so another form may come lower under strain. Dipoles come from the stress less the perfect supercell's, averaged over the defect's own symmetry. Charged formation energies have Kumagai and Oba's correction, with r²SCAN's static permittivity and its slope in the strain. Their dipoles take the band edge's own slope, in place of the program's estimated offset.", "known_error": "Against measurements, and as a share of their mean size, HSE06 missed the volumes of 12 dopants in Si, Ge, GaAs and diamond by 20% on average, the pressure shifts of 16 levels in Si, Ge, GaAs and InP by 19%, and the traceless dipoles of 6 defects in Si and diamond by 26%, with every clear sign right. Most of those levels' shifts are largely the band's own. No other host was checked, and so no oxide or nitride.", "definitions": "Strain and stress are positive in tension. The conventional cell's a lies along x and its b in the plane of x and y, and tensors are listed as xx, yy, zz, yz, xz and xy. The elastic dipole is minus the formation energy's slope in the strain, with the atoms' chemical potentials fixed. The relaxation volume is that energy's slope in the pressure, where 1 Å³ is 6.24 meV/GPa. It's the crystal's change of volume at a fixed number of sites. An atom's listed neighbours are only its nearest, and may leave out bonds that are over about a tenth longer. A charged defect's values depend on where its electrons go, and have the Fermi level tied to the valence band's top unless they name the conduction band. Where a strain splits either edge, dipoles and slopes take its mean, while the series takes the highest valence state and the lowest conduction one. Under biaxial strain the crystal is a film on the named plane with a free face, and under uniaxial stress a bar along the named direction with free sides, both by linear elasticity. Slopes are for the printed orientation under each equivalent plane or direction. The series takes at each sign the one that lowers the energy most, as if the defect could turn. Each charge is oriented and turned by itself, so the difference of two charges' printed slopes needn't be a level's.", "notes": ["At a biaxial strain of -1% in HSE06, the charge -1 may have changed its form, as its energy is 22 meV lower than the stresses account for.", "At a biaxial strain of +1% in HSE06, the charge -1 may have changed its form, as its energy is 42 meV lower than the stresses account for.", "At a uniaxial strain of +1% in HSE06, the charge -1 may have changed its form, as its energy is 42 meV lower than the stresses account for."], "host_crystal": {"space_group": "Fd-3m", "a_b_c_Å": {"HSE06": [3.545, 3.545, 3.545], "DD-r²SCAN": [3.546, 3.546, 3.546], "r²SCAN": [3.56, 3.56, 3.56]}, "volume_per_atom_Å3": {"HSE06": 5.57, "DD-r²SCAN": 5.57, "r²SCAN": 5.64}, "bulk_modulus_GPa": {"HSE06": 471, "DD-r²SCAN": 471, "r²SCAN": 451}, "elastic_constants_in_HSE06_GPa": {"C11": 1138, "C12": 137, "C44": 609}, "band_gap_eV": {"HSE06": 5.33, "DD-r²SCAN": 5.62, "r²SCAN": 4.36}, "gap_under_pressure_meV_per_GPa": {"HSE06": 5.3, "DD-r²SCAN": 5.5, "r²SCAN": 5.2, "G₀W₀": 6.2}, "dipole_to_add_per_unit_charge_for_the_conduction_band_in_HSE06_eV": [2.5, 2.5, 2.5, 0.0, 0.0, 0.0]}, "states": [{"charge": 1, "net_spin_μB": 1, "structure_in_HSE06": {"point_group_within_0.04_Å": "-42m", "in_words": "One Fe has 4 C at 1.74 Å, and lies on a site of C, which in the perfect crystal has 4 neighbours at a mean 1.53 Å. The largest moments, in μB, are 1.12 on Fe.", "nearest_atoms_Å": ["Fe 0.00 0.00 0.00", "C 1.00 -1.00 -1.01", "C -1.00 1.00 -1.01", "C -1.00 -1.00 1.01", "C 1.00 1.00 1.01"]}, "Bader_charges_and_volumes_in_HSE06": "Fe +0.88 e and 7.5 Å³", "elastic_dipole_eV": {"HSE06": [22.0, 22.0, 26.1, 0.0, 0.0, 0.0], "DD-r²SCAN": [22.1, 22.1, 26.5, 0.0, 0.0, 0.0], "r²SCAN": [21.6, 21.6, 26.1, 0.0, 0.0, 0.0]}, "relaxation_volume_Å3": {"HSE06": 8.0, "DD-r²SCAN": 8.0, "r²SCAN": 8.2}, "relaxation_volume_with_the_Fermi_level_at_the_conduction_band_Å3": {"HSE06": 8.8, "DD-r²SCAN": 8.9, "r²SCAN": 9.0}, "slopes_of_the_formation_energy": {"meV_per_%_of_biaxial_strain": {"(0 0 1)": {"HSE06": -378, "DD-r²SCAN": -383, "r²SCAN": -376}, "(0 1 0), (1 0 0)": {"HSE06": -428, "DD-r²SCAN": -437, "r²SCAN": -431}}, "meV_per_%_of_strain_under_uniaxial_stress": {"[1 1 0], [1 -1 0]": {"HSE06": -187, "DD-r²SCAN": -189, "r²SCAN": -186}, "[1 0 -1], [0 1 1], [1 0 1], [0 1 -1]": {"HSE06": -212, "DD-r²SCAN": -216, "r²SCAN": -213}}}}, {"charge": 0, "net_spin_μB": 0, "structure_in_HSE06": {"point_group_within_0.04_Å": "-43m", "in_words": "One Fe has 4 C at 1.73 Å, and lies on a site of C, which in the perfect crystal has 4 neighbours at a mean 1.53 Å.", "nearest_atoms_Å": ["Fe 0.00 0.00 0.00", "C 1.00 -1.00 -1.00", "C -1.00 1.00 -1.00", "C -1.00 -1.00 1.00", "C 1.00 1.00 1.00"]}, "Bader_charges_and_volumes_in_HSE06": "Fe +0.80 e and 7.5 Å³", "elastic_dipole_eV": {"HSE06": [22.8, 22.8, 22.8, 0.0, 0.0, 0.0], "DD-r²SCAN": [22.9, 22.9, 22.9, 0.0, 0.0, 0.0], "r²SCAN": [22.4, 22.4, 22.4, 0.0, 0.0, 0.0]}, "relaxation_volume_Å3": {"HSE06": 7.7, "DD-r²SCAN": 7.8, "r²SCAN": 7.9}, "slopes_of_the_formation_energy": {"meV_per_%_of_biaxial_strain": {"(0 0 1), (0 1 0), (1 0 0)": {"HSE06": -401, "DD-r²SCAN": -407, "r²SCAN": -399}}, "meV_per_%_of_strain_under_uniaxial_stress": {"[1 1 0], [1 -1 0], [1 0 -1], [0 1 1], [1 0 1], [0 1 -1]": {"HSE06": -198, "DD-r²SCAN": -201, "r²SCAN": -197}}}}, {"charge": -1, "net_spin_μB": 1, "structure_in_HSE06": {"point_group_within_0.04_Å": "3m", "in_words": "One Fe has 4 C at 1.74 Å, and lies on a site of C, which in the perfect crystal has 4 neighbours at a mean 1.53 Å. The host's other largest moves are C by 0.30 Å. The largest moments, in μB, are 0.65 on Fe.", "nearest_atoms_Å": ["Fe 0.00 0.00 0.00", "C 1.01 -1.00 -1.01", "C -1.05 1.05 -0.91", "C -1.05 -0.90 1.05", "C 0.91 1.05 1.05"]}, "Bader_charges_and_volumes_in_HSE06": "Fe +0.77 e and 7.6 Å³", "elastic_dipole_eV": {"HSE06": [25.2, 25.2, 25.2, 3.8, -3.8, -3.8], "DD-r²SCAN": [25.5, 25.5, 25.5, 3.9, -3.9, -3.9], "r²SCAN": [24.5, 24.5, 24.5, 3.5, -3.5, -3.5]}, "relaxation_volume_Å3": {"HSE06": 8.6, "DD-r²SCAN": 8.7, "r²SCAN": 8.7}, "relaxation_volume_with_the_Fermi_level_at_the_conduction_band_Å3": {"HSE06": 7.7, "DD-r²SCAN": 7.8, "r²SCAN": 7.9}, "slopes_of_the_formation_energy": {"meV_per_%_of_biaxial_strain": {"(0 0 1), (0 1 0), (1 0 0)": {"HSE06": -443, "DD-r²SCAN": -453, "r²SCAN": -437}}, "meV_per_%_of_strain_under_uniaxial_stress": {"[1 1 0], [1 0 1], [0 1 -1]": {"HSE06": -181, "DD-r²SCAN": -185, "r²SCAN": -181}, "[1 -1 0], [1 0 -1], [0 1 1]": {"HSE06": -258, "DD-r²SCAN": -263, "r²SCAN": -251}}}}], "levels": [{"transition": "(+1/0)", "notes": ["In r²SCAN it lies outside the gap."], "above_the_valence_band_eV": {"HSE06": 0.36, "DD-r²SCAN": 0.5, "r²SCAN": -0.07}, "growth_of_its_distance_from_the_valence_band_meV_per_GPa": {"HSE06": -1, "DD-r²SCAN": -1, "r²SCAN": -2}, "growth_of_its_distance_from_the_conduction_band_meV_per_GPa": {"HSE06": 7, "DD-r²SCAN": 7, "r²SCAN": 7}}, {"transition": "(0/-1)", "above_the_valence_band_eV": {"HSE06": 3.99, "DD-r²SCAN": 4.12, "r²SCAN": 3.6}, "growth_of_its_distance_from_the_valence_band_meV_per_GPa": {"HSE06": 5, "DD-r²SCAN": 5, "r²SCAN": 5}, "growth_of_its_distance_from_the_conduction_band_meV_per_GPa": {"HSE06": 0, "DD-r²SCAN": 0, "r²SCAN": 0}}], "agreement_of_the_methods": "Each of the defect's volumes and slopes has 3 methods. Of the 16 that aren't close to zero, they agree on every sign, and their range is a median 2% of the largest size. They agree on the order of the charges' volumes. With r²SCAN in a supercell of 512 sites with its own shape and k-point, the relaxation volume of the charge +1 is 8.2 Å³ against 8.2, which differs by 1% of the host's volume per atom. Its dipole's components change by up to 0.1 eV and its principal values by 0.1, of at most 26.1. With r²SCAN in a supercell of 512 sites with its own shape and k-point, the relaxation volume of the charge 0 is 7.9 Å³ against 7.9, which differs by 0% of the host's volume per atom. Its dipole's components change by up to 0.1 eV and its principal values by 0.1, of at most 22.4. With r²SCAN in a supercell of 512 sites with its own shape and k-point, the relaxation volume of the charge -1 is 8.7 Å³ against 8.7, which differs by 0% of the host's volume per atom. Its dipole's components change by up to 0.1 eV and its principal values by 0.1, of at most 31.4.", "series_in_HSE06": {"hydrostatic_pressure": {"volume_change_%": [-1.5, 0.0, 1.5], "pressure_GPa": [7.27, 0.0, -6.85], "band_gap_eV": [5.365, 5.327, 5.29], "charge_+1": {"change_in_formation_energy_meV": [355, 0, -346], "the_same_at_the_conduction_band_meV": [393, 0, -383], "mean_distance_from_Fe_to_its_4_nearest_C_Å": [1.736, 1.744, 1.751]}, "charge_0": {"change_in_formation_energy_meV": [346, 0, -337], "mean_distance_from_Fe_to_its_4_nearest_C_Å": [1.719, 1.726, 1.734]}, "charge_-1": {"change_in_formation_energy_meV": [382, 0, -375], "mean_distance_from_Fe_to_its_4_nearest_C_Å": [1.735, 1.743, 1.75]}, "(+1/0)_above_the_valence_band_eV": [0.354, 0.363, 0.371], "(0/-1)_above_the_valence_band_eV": [4.03, 3.993, 3.956]}, "biaxial_strain_on_(0 0 1)_unless_another_is_named": {"strain_%": [-2.0, -1.0, 0.0, 1.0, 2.0], "stress_GPa": [-26.75, -12.89, 0.0, 11.97, 23.08], "volume_change_per_unit_strain": 1.76, "band_gap_eV": [5.068, 5.2, 5.327, 4.951, 4.59], "rise_of_the_valence_top_beyond_its_mean_slope_meV": [146, 69, 0, 130, 254], "what_spin–orbit_coupling_would_add_to_that_rise_meV": [0, 0, 0, -5, -5], "charge_+1": {"plane": ["(0 0 1)", "(0 0 1)", null, "(0 1 0)", "(0 1 0)"], "change_in_formation_energy_meV": [881, 443, 0, -300, -605], "the_same_at_the_conduction_band_meV": [622, 316, 0, -676, -1342], "mean_distance_from_Fe_to_its_4_nearest_C_Å": [1.726, 1.735, 1.744, 1.753, 1.762]}, "charge_0": {"change_in_formation_energy_meV": [806, 402, 0, -399, -793], "mean_distance_from_Fe_to_its_4_nearest_C_Å": [1.71, 1.718, 1.726, 1.735, 1.744]}, "charge_-1": {"change_in_formation_energy_meV": [629, 324, 0, -643, -1268], "mean_distance_from_Fe_to_its_4_nearest_C_Å": [1.726, 1.734, 1.743, 1.751, 1.76]}, "(+1/0)_above_the_valence_band_eV": [0.288, 0.322, 0.363, 0.264, 0.175], "(0/-1)_above_the_valence_band_eV": [3.815, 3.915, 3.993, 3.749, 3.518]}, "uniaxial_stress_along_[1 1 0]_unless_another_is_named": {"strain_%": [-1.0, 0.0, 1.0], "stress_GPa": [-12.67, 0.0, 11.93], "volume_change_per_unit_strain": 0.87, "band_gap_eV": [5.246, 5.327, 5.129], "rise_of_the_valence_top_beyond_its_mean_slope_meV": [52, 0, 63], "what_spin–orbit_coupling_would_add_to_that_rise_meV": [-4, 0, -4], "charge_+1": {"direction": ["[1 1 0]", null, "[1 0 -1]"], "change_in_formation_energy_meV": [231, 0, -151], "the_same_at_the_conduction_band_meV": [150, 0, -349], "mean_distance_from_Fe_to_its_4_nearest_C_Å": [1.739, 1.744, 1.748]}, "charge_0": {"change_in_formation_energy_meV": [198, 0, -199], "mean_distance_from_Fe_to_its_4_nearest_C_Å": [1.722, 1.726, 1.731]}, "charge_-1": {"direction": ["[1 1 0]", null, "[1 -1 0]"], "change_in_formation_energy_meV": [126, 0, -392], "mean_distance_from_Fe_to_its_4_nearest_C_Å": [1.738, 1.743, 1.747]}, "(+1/0)_above_the_valence_band_eV": [0.329, 0.363, 0.315], "(0/-1)_above_the_valence_band_eV": [3.922, 3.993, 3.8]}}, "run_times": ["HSE06 relaxation and search for lower states of the perfect supercell, in the DFT code (256 atoms): 571 s on 8 vCPUs (AMD EPYC).", "HSE06 relaxation and search for lower states, in the DFT code, 3 runs (256 atoms): 4,374 to 5,058 s each on 8 vCPUs (Intel Xeon).", "HSE06 relaxations and searches for lower states under strain of the perfect supercell, in the DFT code, 3 runs (256 atoms): 35 to 52 s each on one H200.", "HSE06 relaxations and searches for lower states under strain of the perfect supercell, in the DFT code, 3 runs (256 atoms): 32 to 60 s each on one H100.", "HSE06 relaxations and searches for lower states under strain, in the DFT code, 3 runs (256 atoms): 26,284 to 31,341 s each on 8 vCPUs (Intel Xeon).", "HSE06 relaxation and search for lower states, in the DFT code (256 atoms): 38 s on one H100.", "DD-r²SCAN relaxation and search for lower states of the perfect supercell, in the DFT code (256 atoms): 31 s on one H200.", "DD-r²SCAN relaxation and search for lower states, in the DFT code, 3 runs (256 atoms): 53 to 62 s each on one H100.", "r²SCAN relaxation and search for lower states of the perfect supercell, in the DFT code (256 atoms): 198 s on 8 vCPUs (AMD EPYC).", "r²SCAN relaxation and search for lower states, in the DFT code, 3 runs (256 atoms): 295 to 501 s each on 8 vCPUs (AMD EPYC, Intel Xeon).", "r²SCAN relaxation and search for lower states of the perfect supercell, in the DFT code (512 atoms): 318 s on 16 vCPUs (AMD EPYC).", "r²SCAN relaxation and search for lower states, in the DFT code, 3 runs (512 atoms): 666 to 886 s each on 16 vCPUs (AMD EPYC)."]}